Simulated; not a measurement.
{"formula": "SrIrSiN", "space_group": "P4/nmm", "property": "orbital make-up of the electronic states", "method": {"name": "r²SCAN, with Löwdin's projections of the states", "program": "our DFT code", "known_error": "In our tests on 61 crystals, our DFT code and VASP agreed within 0.05 eV on a centre and 1 point on a share nine times in ten, but another choice of orbitals often changes a share by 10 to 60% of itself, and typically moves a centre by 0.1 eV, or by 0.3 for an early metal's d and 0.7 for a metal's p."}, "notes": ["Our DFT code projects the states on free atoms' orbitals, made orthogonal by Löwdin's method, and our own script averages over energy, so counts and shares are approximate.", "A shell's centre is the mean energy of the middle 80% of its filled states, over all its element's atoms, and its marks are the means around their 10% and 90% points. Its count includes its share of the bonds, so a formally empty shell has one too.", "What a shell has below the lowest energy that is counted, as in the 2s bands of N, O and F, is left out, so its count can be short.", "Energies are from the Fermi level, and states are counted down to −12 eV. A shell may have gaps between its marks, so its centre is a mean and needn't be a level. Weight in a distant band can pull a mark far out, and the centre too.", "Densities of states are of both spins, and are converged to about 5%, except beside narrow peaks and in dips. Those at the Fermi level are averaged over about 0.1 eV, so beside a steep edge they take in its tail.", "The rest of the states lies in shells that aren't named, such as most elements' outer s, or in no orbital, as between the atoms. Most metals' empty p shells aren't projected on, so their neighbours' counts and shares take in part of that weight.", "The empty d shell of Sr is projected on for the shares, and not for the counts.", "The d shell of Sr is wide enough to take in part of the neighbours' states, so its weight at the Fermi level can be too high.", "These states are calculated without spin–orbit coupling, which would split Ir 5d."], "structure": {"origin_choice": 2, "cell": {"a": 3.999, "c": 8.479}, "sites": [["Sr", "2c", 0.25, 0.25, 0.3511], ["Ir", "2a", 0.75, 0.25, 0], ["Si", "2c", 0.25, 0.25, 0.8494], ["N", "2c", 0.25, 0.25, 0.6509]], "relaxed_in": "r²SCAN", "starting_structure": "a guess, made by putting other elements into another crystal's structure, and relaxing or resizing it with learned potentials"}, "values": {"filled_shells": {"Ir 5d": {"electrons_per_atom": 8.2, "centre_eV": -3.47, "lower_mark_eV": -6.3, "upper_mark_eV": -1.6}, "Si 3p": {"electrons_per_atom": 2.3, "centre_eV": -4.86, "lower_mark_eV": -8.1, "upper_mark_eV": -2.5}, "N 2p": {"electrons_per_atom": 4.6, "centre_eV": -2.84, "lower_mark_eV": -4.8, "upper_mark_eV": -1.7}}, "states_at_the_fermi_level_per_eV_per_atom": 0.096, "mean_states_per_eV_per_atom_in_ranges_from_the_fermi_level": {"−1.5 to 0 eV": 0.18, "−0.3 to 0 eV": 0.044, "0 to 0.3 eV": 0.26, "0 to 1.5 eV": 0.21}, "shares_at_the_fermi_level_percent": {"Ir 5d": 41, "Sr 4d": 13, "N 2p": 12, "Si 3p": 11, "the rest": 23}, "states_at_the_fermi_level_per_eV_per_atom_of_its_element": {"Sr 4d": 0.05, "Ir 5d": 0.16, "Si 3p": 0.043, "N 2p": 0.046}}, "ground_state": {"method": "r²SCAN", "program": "our DFT code", "energy_above_hull_meV_per_atom": 0, "magnetic_order": "none"}, "notes_on_the_results": {"notes": ["Within 1.5 eV of the Fermi level the density of states, per eV and atom and averaged over about 0.1 eV, is highest (0.79) at the lower end of that range. Within 1.5 eV of the Fermi level it is lowest (0.024) at −0.30 eV."]}, "run_times": {"this_property": ["Our DFT code, r²SCAN single point with density of states, 2 runs (8 atoms, 405 k-points, 2,312-point k-mesh for the density of states): 8 to 11 s each on 16 vCPUs (AMD EPYC).", "Of these, the runs added for the analysis of the shells (methods run: r²SCAN) used 2.9 vCPU-minutes.", "Of these, the runs added for the analysis of the Fermi level (methods run: r²SCAN) used 2.1 vCPU-minutes.", "A calculation may also rest on runs that weren't added for it."]}}